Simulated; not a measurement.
{"formula": "Ti4Ir2O", "space_group": "Fd-3m", "property": "magnetic ground state among collinear orders", "method": {"name": "r²SCAN", "program": "dft", "known_error": "On metals with no moment on V to Ni or in an f shell in our tests, it told rightly whether a magnet has a net moment or is an antiferromagnet in 4 of 7, gave moments to 7 of 18 that have no magnetic order, and made weak magnets' moments several times too large. Its competing phases and elements may have used any of our builds. Put on one zero, their energies agreed within 0.13 meV per atom in nine of ten, but about one magnetic run in fifty ended in another state."}, "notes": ["The moments are spins alone, and a site's is that within a sphere whose radius is about 0.4 of its atom's shortest bond.", "A label such as Ti2 counts that element's sites, in the structure's order.", "The values with spin–orbit coupling rest on a further run, with no atom moved and the spins started along c. All the others leave it out."], "caution": "Some of these results are doubtful; see the notes after them.", "values": {"magnetic_order": "ferromagnetic", "kind_of_order_is_decided_in_this_method": false, "net_moment_μB_per_formula_unit": 0.63, "magnetisation_T": 0.075, "site_moments_μB": {"Ti2": 0.11}, "spin_polarisation_at_fermi_level_percent": -26, "with_spin_orbit": {"net_spin_moment_μB_per_formula_unit": 0.54}, "without_it_on_the_same_k_points": {"net_spin_moment_μB_per_formula_unit": 0.73}, "list_of_orders": [{"order": "parallel spins", "energy_meV_per_magnetic_atom": 0}, {"order": "no moments", "energy_meV_per_magnetic_atom": 2.5}]}, "structure": {"origin_choice": 2, "cell": {"a": 11.614}, "sites": [["Ti", "16c", 0, 0, 0], ["Ti", "48f", 0.442, 0.125, 0.125], ["Ir", "32e", 0.2161, 0.2161, 0.2161], ["O", "16d", 0.5, 0.5, 0.5]], "relaxed_in": "r²SCAN", "starting_structure": "a guess, made by putting other elements into another crystal's structure, and relaxing or resizing it with learned potentials"}, "ground_state": {"method": "r²SCAN", "program": "dft", "energy_above_hull_meV_per_atom": 0}, "notes_on_the_results": {"notes": ["By their coarse meshes of k-points, the list's energies can be several meV off.", "The polarisation is averaged over about 0.1 eV, and is negative since it favours the minority spin.", "The magnetic order is undecided, since the lowest states are too close to rank with confidence. One of them has no moments, and the values are for another. The pairs that O bridges at over 140° are Ti–O–Ti at 4.32 Å (180°). DFT often gives a metal weak moments that the real one lacks, so this one's may not be real.", "This is the lowest state found from nine collinear starts. The list's distances and energies, per magnetic atom, are from rougher runs with fewer k-points, on the structure relaxed from parallel spins. With the two compared states relaxed and with the full k-points, the best other state lies 1.6 meV per magnetic atom higher. The atoms that count as magnetic here are 3/4 of the Ti."]}}